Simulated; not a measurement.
{"formula": "FrInBi2", "space_group": "C2/c", "property": "Bader charges", "method": {"name": "r²SCAN+rVV10, with Bader's analysis of the density", "program": "our DFT code", "known_error": "In our tests on over 100 crystals, our DFT code's and VASP's mean charges of an element differed by 0.01 e in the median, and by about 0.3 e at most, in perchlorates, where our DFT code's match a calculation with all the electrons."}, "notes": ["A Bader charge is not an oxidation state: in a salt it's usually smaller, and in an alloy it also counts how the atoms share the space.", "Our own script averages the atoms' charges, and gives any maximum of the density on a bond between two like atoms of a non-metal or metalloid to those atoms.", "Electrons between the atoms, as in an electride, count as an atom's unless the density has a maximum there.", "The values leave out spin–orbit coupling.", "The remaining notes are on the crystal's structure and ground state.", "Nearly all the compounds of Fr from which the hull is built are copies of like elements' compounds, so a missing competing phase is likelier than usual."], "caution": "The crystal's structure or ground state is in some doubt; see the notes after the results.", "structure": {"cell": {"a": 6.812, "b": 14.939, "c": 6.802, "beta": 111.43}, "sites": [["Fr", "4e", 0, 0.1057, 0.25], ["In", "4e", 0, 0.7457, 0.25], ["Bi", "8f", 0.1427, 0.3763, 0.1232]], "relaxed_in": "r²SCAN+rVV10", "starting_structure": "a guess, made by putting other elements into another crystal's structure, with its cell estimated from like compounds, by learned potentials and a fit to DFT's volumes"}, "values": {"mean_charges_e": {"Fr": 0.7, "In": 0.18, "Bi": -0.44}, "mean_basin_volumes_Å3": {"Fr": 42.8, "In": 28.7, "Bi": 44.8}}, "ground_state": {"method": "r²SCAN+rVV10", "program": "our DFT code", "energy_above_hull_meV_per_atom": 3, "magnetic_order": "none"}, "notes_on_the_results": {"notes": ["The remaining notes are on the crystal's structure and ground state.", "The ground state's bands, in r²SCAN+rVV10, touch or overlap only slightly, and that functional can close a real gap.", "Spin–orbit coupling takes the ground state's density of states at the Fermi level from 0.04 to 0.19 per eV per atom."]}, "run_times": {"this_property": ["Our DFT code, r²SCAN+rVV10 single point with Bader charges (8 atoms, 320 k-points): 18 s on 16 vCPUs (AMD EPYC)."]}}